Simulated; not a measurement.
{"material": "P6₃/mmc Nb₂AlC(0001) on P4/nmm WO₃(001)", "family": "metals on semiconductors and insulators", "design": {"substrate": "WO3", "film": "Nb2AlC", "fit": 1}, "method": "One abrupt interface between two stoichiometric slabs in vacuum, at 0 K, with the film strained to the substrate. Indices are on the axes of each space group's standard setting. Each crystal was relaxed beforehand in r²SCAN+rVV10 in VASP. The learned potential PET-MAD ranked its faces and endings, and with D3 chose the arrangement, and but for magnetic metals and some other magnets set the film's thinning and inner displacements and each slab's far face, which DFT holds as they are. r²SCAN+rVV10 in our DFT code (PAW, 480 eV, dipole correction) relaxed up to 6 Å on each side of the interface, and the same atoms of each slab alone, for up to three pairs of endings. The values are those of the pair with the highest work of separation less the cost of its two cuts, which is the potential's less what the bare slabs gain in DFT. Band edges are those of the unstrained bulk crystals in HSE06, plus any spin–orbit shift from r²SCAN in VASP, lined up by the atoms' potentials in each slab's middle, and followed to the interface along any field there.", "check_against_measurements": {"summary": "The barriers were compared with published measurements on 249 pairs, whatever face was measured and with a pair's two barriers related by its measured gap, and were 0.45 eV off for electrons and 0.53 for holes (root mean square), with the largest misses on wide gaps. Their differences between two substrates under one metal beat predicting none, though for electrons only narrowly without the gaps of over 5 eV, but those between two metals on one substrate didn't: they were 0.44 eV off against 0.38, though 70% of those measured at 0.2 eV or more had the right sign. The works were compared with those of 62 pairs, mostly from liquid drops on ceramics or glass and then raised by 28% (the median by which the solid metals' calculated surface energies exceed their liquids' measured surface tensions), and were 0.76 J/m² too high on average, most of all on nitrides, SiC and diamond, and their differences were worse than predicting none (1.04 against 0.54 J/m²). The dipole is unchecked. Where two metals' barriers were calculated to differ by 0.65 eV or more, the measured difference was typically a third of that, so a ranking of metals is the calculation's, and may not hold in real contacts. The 25 electron barriers that were calculated at 0.6 eV or less, with 1.5 eV or more for holes, were 0.5 eV too low on average. About a fifth of the library was added after this comparison: most of its magnets, ordered alloys and semimetals, every crystal of over 24 atoms, and those with Pr, Nd or a noble gas. Eleven electron barriers with those metals, seven of them Cr's, were then 0.77 eV off, or 0.43 without Cr on BN, which was 2.2 eV too low. Three more were stopped unfinished.", "properties": {"electron barrier": {"bar": "missed, with an error in a change of substrate of 0.63 eV, against a bar of 0.40 and 1.31 for predicting no change", "least_change_taken_as_resolved": "0.65 eV"}, "hole barrier": {"bar": "missed, with an error in a change of substrate of 0.80 eV, against a bar of 0.40 and 1.71 for predicting no change", "least_change_taken_as_resolved": "0.8 eV"}}, "failed": {"a barrier's change between two metals on one substrate": "an error of 0.44 eV, against a bar of 0.40 and 0.38 for predicting no change", "work of separation": "an error in a change of 1.04 J/m², against a bar of 0.45 and 0.54 for predicting no change"}}, "known_limit": "Against measurements of liquid metals on crystals with a gap, this method's works of separation did worse than predicting no change. They are those of ideal, clean faces, and can be many times the measured ones, above all on diamond, SiC and nitrides.", "warnings": ["Nothing tests how far the two crystals would react in time, or whether this interface could be grown. Other faces, endings or oxygen contents can give very different values."], "caution": "Some of these results are doubtful; see the notes after them.", "substrate": {"formula": "WO3", "space_group": "P4/nmm", "lattice_lengths_A": [5.302, 5.302, 3.92], "face": "(001)", "cells_in_the_ending": 1, "outer_planes_before_relaxing": "O, WO₄ at 2.0 Å, W at 2.3 Å (the cut goes through a plane of O₂, and leaves it partly filled, with O)", "on_the_relaxed_bare_face": "each element's outermost atom lies at a depth of 0.0 Å for O and 1.7 Å for W", "hse06_gap_eV": 1.66, "r2scan_rvv10_gap_without_spin_orbit_coupling_eV": 0.94, "spin_orbit_coupling_included": true, "bare_ionisation_energy_eV": 8.54, "bare_electron_affinity_eV": 6.88}, "film": {"formula": "Nb2AlC", "space_group": "P6_3/mmc", "lattice_lengths_A": [3.097, 3.097, 13.922], "face": "(0001)", "cells_in_the_ending": 1, "outer_planes_before_relaxing": "Nb, C at 1.3 Å, Nb at 2.5 Å", "on_the_relaxed_bare_face": "each element's outermost atom lies at a depth of 0.0 Å for Nb, 1.2 Å for C and 4.7 Å for Al", "note": "The lattice lengths are the unstrained crystal's, and the bare levels the strained film's.", "bare_work_function_eV": 4.78}, "fit": "10 cells of Nb₂AlC(0001) on 3 of WO₃(001), with [1-100] along [100], in 84.3 Å² and 224 atoms; the film is strained by +2.7% and −1.1% in the plane and −0.6% along its normal", "values": {"electron_barrier_eV": -0.96, "hole_barrier_eV": 2.63, "work_of_separation_J_per_m2": 2.78, "shortest_distance_across_A": 1.98, "interface_dipole_eV": -1.14}, "standard_errors": {"electron_barrier_eV": 0.96, "hole_barrier_eV": 0.96, "interface_dipole_eV": 0.96}, "definitions": {"electron_barrier_eV": "The substrate's conduction edge less the Fermi level.", "hole_barrier_eV": "The Fermi level less the substrate's valence edge.", "work_of_separation_J_per_m2": "The energy to part the interface into two relaxed slabs, with the film still strained.", "shortest_distance_across_A": "The shortest distance between an atom of the substrate and one of the film.", "interface_dipole_eV": "How far joining raises the film's levels against the substrate's, from where a common vacuum level puts them.", "standard_errors": "Rough allowances for tied endings, a field in a slab, charge in r²SCAN's bands or a semimetal's gap on the k-mesh. They aren't statistical, and leave out the method's own error."}, "search": ["the learned potential PET-MAD, with D3's dispersion, relaxed 32 placings of 2 pairs of endings, and has a work of separation of 3.13 J/m² for this one", "WO₃ ends, before relaxing and in one cell of its face, in O, WO₄ at 2.0 Å, W at 2.3 Å (the cut goes through a plane of O₂, and leaves it partly filled, with O)", "Nb₂AlC ends, before relaxing and in one cell of its face, in Nb, C at 1.3 Å, Nb at 2.5 Å"], "other_endings": ["in the same DFT with Nb₂AlC ending in Al, Nb at 2.2 Å, which ranks 0.53 J/m² behind: electron barrier −1.00 eV, hole barrier 2.67 eV, dipole −1.67 eV and work of separation 2.26 J/m², with a bare work function of 4.21 eV for Nb₂AlC and Al–O nearest across (its joined cell's furthest atom, of O, moved 0.81 Å; less sure, for charge in r²SCAN's own bands, a negative barrier and the start of a reaction or of mixing)"], "bonding": "shortest distance across 1.98 Å (Nb–O, the film's atom first); contacts within 1.17 times their covalent radii and 0.7 Å of both atoms' shortest: Nb–O 20.2 per nm² at 1.98–2.30 Å", "structure": {"cell_A": [[5.302, 0.0, 0.0], [0.0, 15.907, 0.0], [0.0, 0.0, 50.4]], "symbols": "O W O O O O W O O W O O O O W O O W O O O O W O O W O O O O W O O W O O O O W O O W O O O O W O O W O O O O W O O W O O O O W O O W O O O O W O O W O O O O W O O W O O O O W O O W O O O O W O O W O O O O W O O W O O O O W O O W O O O O W O O W O O O O W O O W O O O O W O O W O O O O W O Al Nb C Nb Al Nb C Nb Al Nb C Nb Al Nb C Nb Al Nb C Nb Al Nb C Nb Al Nb C Nb Al Nb C Nb Al Nb C Nb Al Nb C Nb Al Nb C Nb Al Nb C Nb Al Nb C Nb Al Nb C Nb Al Nb C Nb Al Nb C Nb Al Nb C Nb Al Nb C Nb Al Nb C Nb Al Nb C Nb", "substrate_atoms": 144, "positions_from_the_learned_potential_A": [[5.3, 2.65, 7.22], [0.01, 2.65, 8.9], [3.95, 1.3, 9.18], [1.35, 1.3, 9.18], [1.35, 4.01, 9.17], [3.94, 4.0, 9.17], [2.66, 0.0, 9.59], [5.3, 2.66, 11.23], [2.65, 15.9, 11.31], [0.0, 2.65, 12.98], [3.98, 1.33, 13.24], [1.33, 1.33, 13.24], [1.33, 3.98, 13.24], [3.98, 3.98, 13.24], [2.65, 0.0, 13.49], [0.0, 2.65, 15.15], [2.65, 0.0, 15.25], [0.0, 2.65, 16.9], [3.98, 1.33, 17.16], [1.33, 1.33, 17.16], [1.33, 3.98, 17.16], [3.98, 3.98, 17.16], [2.65, 0.0, 17.41], [0.0, 2.65, 19.07], [2.65, 0.0, 19.17], [0.0, 2.65, 20.82], [3.98, 1.33, 21.08], [1.33, 1.33, 21.08], [1.33, 3.98, 21.08], [3.98, 3.98, 21.08], [2.65, 0.0, 21.33], [0.0, 2.65, 22.99], [2.65, 0.0, 23.09], [0.0, 2.65, 24.74], [3.98, 1.33, 25.0], [1.33, 1.33, 25.0], [1.33, 3.98, 25.0], [3.98, 3.98, 25.0], [2.63, 0.0, 25.01], [0.11, 2.91, 27.07], [2.42, 15.91, 26.96], [0.02, 2.74, 28.81], [4.05, 1.32, 28.75], [1.38, 1.51, 29.33], [1.27, 4.25, 29.39], [3.9, 3.84, 29.54], [2.76, 15.9, 28.71], [2.55, 15.9, 30.68], [5.3, 7.95, 7.22], [0.01, 7.96, 8.9], [3.95, 6.6, 9.18], [1.35, 6.6, 9.18], [1.35, 9.31, 9.17], [3.94, 9.3, 9.17], [2.66, 5.3, 9.59], [5.3, 7.96, 11.23], [2.65, 5.3, 11.31], [0.0, 7.95, 12.98], [3.98, 6.63, 13.24], [1.33, 6.63, 13.24], [1.33, 9.28, 13.24], [3.98, 9.28, 13.24], [2.65, 5.3, 13.49], [0.0, 7.95, 15.15], [2.65, 5.3, 15.25], [0.0, 7.95, 16.9], [3.98, 6.63, 17.16], [1.33, 6.63, 17.16], [1.33, 9.28, 17.16], [3.98, 9.28, 17.16], [2.65, 5.3, 17.41], [0.0, 7.95, 19.07], [2.65, 5.3, 19.17], [0.0, 7.95, 20.82], [3.98, 6.63, 21.08], [1.33, 6.63, 21.08], [1.33, 9.28, 21.08], [3.98, 9.28, 21.08], [2.65, 5.3, 21.33], [0.0, 7.95, 22.99], [2.65, 5.3, 23.09], [0.0, 7.95, 24.74], [3.98, 6.63, 25.0], [1.33, 6.63, 25.0], [1.33, 9.28, 25.0], [3.98, 9.28, 25.0], [2.67, 5.29, 25.03], [4.86, 7.95, 26.88], [2.9, 5.09, 27.04], [0.1, 7.95, 28.52], [4.26, 6.5, 29.3], [1.45, 6.68, 28.32], [1.45, 9.21, 28.32], [4.26, 9.39, 29.3], [2.71, 5.39, 28.79], [2.26, 6.34, 30.58], [5.3, 13.26, 7.22], [0.01, 13.26, 8.9], [3.95, 11.9, 9.18], [1.35, 11.9, 9.18], [1.35, 14.61, 9.17], [3.94, 14.6, 9.17], [2.66, 10.61, 9.59], [5.3, 13.26, 11.23], [2.65, 10.6, 11.31], [0.0, 13.26, 12.98], [3.98, 11.93, 13.24], [1.33, 11.93, 13.24], [1.33, 14.58, 13.24], [3.98, 14.58, 13.24], [2.65, 10.6, 13.49], [0.0, 13.26, 15.15], [2.65, 10.6, 15.25], [0.0, 13.26, 16.9], [3.98, 11.93, 17.16], [1.33, 11.93, 17.16], [1.33, 14.58, 17.16], [3.98, 14.58, 17.16], [2.65, 10.6, 17.41], [0.0, 13.26, 19.07], [2.65, 10.6, 19.17], [0.0, 13.26, 20.82], [3.98, 11.93, 21.08], [1.33, 11.93, 21.08], [1.33, 14.58, 21.08], [3.98, 14.58, 21.08], [2.65, 10.6, 21.33], [0.0, 13.26, 22.99], [2.65, 10.6, 23.09], [0.0, 13.26, 24.74], [3.98, 11.93, 25.0], [1.33, 11.93, 25.0], [1.33, 14.58, 25.0], [3.98, 14.58, 25.0], [2.67, 10.62, 25.04], [0.1, 13.01, 27.07], [2.9, 10.81, 27.04], [0.03, 13.16, 28.82], [3.9, 12.05, 29.54], [1.26, 11.65, 29.38], [1.38, 14.39, 29.34], [4.05, 14.58, 28.76], [2.71, 10.5, 28.79], [2.26, 9.56, 30.58], [5.0, 14.31, 43.18], [4.12, 15.9, 40.98], [3.24, 14.31, 39.75], [5.02, 14.31, 38.51], [4.14, 15.9, 36.29], [5.03, 14.3, 34.08], [3.22, 14.27, 32.84], [4.19, 15.9, 31.81], [5.0, 1.59, 43.18], [4.12, 3.17, 40.98], [3.24, 1.59, 39.75], [5.02, 1.58, 38.51], [4.14, 3.18, 36.29], [5.03, 1.6, 34.08], [3.22, 1.63, 32.84], [4.09, 3.22, 31.6], [2.35, 15.9, 43.18], [1.47, 1.58, 40.98], [0.59, 15.9, 39.75], [2.37, 15.9, 38.51], [1.49, 1.59, 36.29], [2.4, 15.9, 34.09], [0.71, 15.9, 32.9], [1.42, 1.58, 31.52], [5.0, 4.77, 43.18], [4.12, 6.35, 40.98], [3.24, 4.77, 39.75], [5.02, 4.77, 38.51], [4.14, 6.36, 36.29], [4.99, 4.78, 34.05], [3.2, 4.8, 32.79], [4.14, 6.41, 31.54], [2.35, 3.18, 43.18], [1.47, 4.76, 40.98], [0.59, 3.18, 39.75], [2.37, 3.18, 38.51], [1.49, 4.77, 36.29], [2.34, 3.19, 34.05], [0.53, 3.15, 32.86], [1.38, 4.71, 31.56], [5.0, 7.95, 43.18], [4.12, 9.54, 40.98], [3.24, 7.95, 39.75], [5.02, 7.95, 38.51], [4.14, 9.54, 36.29], [5.03, 7.95, 34.05], [3.27, 7.95, 32.83], [4.14, 9.48, 31.54], [2.35, 6.36, 43.18], [1.47, 7.95, 40.98], [0.59, 6.36, 39.75], [2.37, 6.36, 38.51], [1.49, 7.95, 36.29], [2.37, 6.36, 34.06], [0.6, 6.31, 32.86], [1.43, 7.95, 31.68], [5.0, 11.13, 43.18], [4.12, 12.72, 40.98], [3.24, 11.13, 39.75], [5.02, 11.13, 38.51], [4.14, 12.72, 36.29], [4.99, 11.12, 34.05], [3.2, 11.1, 32.79], [4.09, 12.68, 31.6], [2.35, 9.54, 43.18], [1.47, 11.13, 40.98], [0.59, 9.54, 39.75], [2.37, 9.54, 38.51], [1.49, 11.13, 36.29], [2.37, 9.54, 34.06], [0.59, 9.59, 32.86], [1.38, 11.19, 31.56], [2.35, 12.72, 43.18], [1.47, 14.31, 40.98], [0.59, 12.72, 39.75], [2.37, 12.72, 38.51], [1.49, 14.31, 36.29], [2.34, 12.71, 34.04], [0.53, 12.74, 32.86], [1.42, 14.32, 31.52]], "relaxed_positions_A": [[5.3, 2.65, 7.22], [0.01, 2.65, 8.9], [3.95, 1.3, 9.18], [1.35, 1.3, 9.18], [1.35, 4.01, 9.17], [3.94, 4.0, 9.17], [2.66, 0.0, 9.59], [5.3, 2.66, 11.23], [2.65, 15.9, 11.31], [0.0, 2.65, 12.98], [3.98, 1.33, 13.24], [1.33, 1.33, 13.24], [1.33, 3.98, 13.24], [3.98, 3.98, 13.24], [2.65, 0.0, 13.49], [0.0, 2.65, 15.15], [2.65, 0.0, 15.25], [0.0, 2.65, 16.9], [3.98, 1.33, 17.16], [1.33, 1.33, 17.16], [1.33, 3.98, 17.16], [3.98, 3.98, 17.16], [2.65, 0.0, 17.41], [0.0, 2.65, 19.07], [2.65, 0.0, 19.17], [0.0, 2.65, 20.82], [3.98, 1.33, 21.08], [1.33, 1.33, 21.08], [1.33, 3.98, 21.08], [3.98, 3.98, 21.08], [2.65, 0.0, 21.33], [0.0, 2.65, 22.99], [2.65, 0.0, 23.09], [0.0, 2.65, 24.74], [3.98, 1.33, 25.0], [1.33, 1.33, 25.0], [1.33, 3.98, 25.0], [3.98, 3.98, 25.0], [2.64, 0.0, 25.02], [0.1, 2.81, 26.99], [2.35, 15.91, 26.95], [0.02, 2.75, 28.72], [4.01, 1.3, 28.7], [1.34, 1.5, 29.29], [1.17, 4.22, 29.3], [3.87, 3.77, 29.41], [2.74, 15.91, 28.69], [2.48, 15.91, 30.64], [5.3, 7.95, 7.22], [0.01, 7.96, 8.9], [3.95, 6.6, 9.18], [1.35, 6.6, 9.18], [1.35, 9.31, 9.17], [3.94, 9.3, 9.17], [2.66, 5.3, 9.59], [5.3, 7.96, 11.23], [2.65, 5.3, 11.31], [0.0, 7.95, 12.98], [3.98, 6.63, 13.24], [1.33, 6.63, 13.24], [1.33, 9.28, 13.24], [3.98, 9.28, 13.24], [2.65, 5.3, 13.49], [0.0, 7.95, 15.15], [2.65, 5.3, 15.25], [0.0, 7.95, 16.9], [3.98, 6.63, 17.16], [1.33, 6.63, 17.16], [1.33, 9.28, 17.16], [3.98, 9.28, 17.16], [2.65, 5.3, 17.41], [0.0, 7.95, 19.07], [2.65, 5.3, 19.17], [0.0, 7.95, 20.82], [3.98, 6.63, 21.08], [1.33, 6.63, 21.08], [1.33, 9.28, 21.08], [3.98, 9.28, 21.08], [2.65, 5.3, 21.33], [0.0, 7.95, 22.99], [2.65, 5.3, 23.09], [0.0, 7.95, 24.74], [3.98, 6.63, 25.0], [1.33, 6.63, 25.0], [1.33, 9.28, 25.0], [3.98, 9.28, 25.0], [2.67, 5.29, 25.16], [4.81, 7.95, 26.86], [2.88, 5.1, 27.07], [0.11, 7.95, 28.47], [4.24, 6.57, 29.31], [1.43, 6.68, 28.28], [1.43, 9.22, 28.28], [4.24, 9.34, 29.31], [2.69, 5.41, 28.92], [2.08, 6.42, 30.53], [5.3, 13.26, 7.22], [0.01, 13.26, 8.9], [3.95, 11.9, 9.18], [1.35, 11.9, 9.18], [1.35, 14.61, 9.17], [3.94, 14.6, 9.17], [2.66, 10.61, 9.59], [5.3, 13.26, 11.23], [2.65, 10.6, 11.31], [0.0, 13.26, 12.98], [3.98, 11.93, 13.24], [1.33, 11.93, 13.24], [1.33, 14.58, 13.24], [3.98, 14.58, 13.24], [2.65, 10.6, 13.49], [0.0, 13.26, 15.15], [2.65, 10.6, 15.25], [0.0, 13.26, 16.9], [3.98, 11.93, 17.16], [1.33, 11.93, 17.16], [1.33, 14.58, 17.16], [3.98, 14.58, 17.16], [2.65, 10.6, 17.41], [0.0, 13.26, 19.07], [2.65, 10.6, 19.17], [0.0, 13.26, 20.82], [3.98, 11.93, 21.08], [1.33, 11.93, 21.08], [1.33, 14.58, 21.08], [3.98, 14.58, 21.08], [2.65, 10.6, 21.33], [0.0, 13.26, 22.99], [2.65, 10.6, 23.09], [0.0, 13.26, 24.74], [3.98, 11.93, 25.0], [1.33, 11.93, 25.0], [1.33, 14.58, 25.0], [3.98, 14.58, 25.0], [2.67, 10.62, 25.16], [0.1, 13.09, 26.98], [2.88, 10.81, 27.07], [0.02, 13.16, 28.72], [3.87, 12.14, 29.41], [1.17, 11.69, 29.3], [1.34, 14.4, 29.29], [4.01, 14.6, 28.7], [2.69, 10.5, 28.92], [2.08, 9.49, 30.53], [4.93, 14.32, 43.16], [4.05, 15.9, 40.96], [3.17, 14.31, 39.73], [4.95, 14.31, 38.49], [4.08, 15.91, 36.27], [4.95, 14.29, 34.03], [3.16, 14.26, 32.76], [4.13, 15.91, 31.74], [4.93, 1.59, 43.16], [4.05, 3.18, 40.96], [3.17, 1.59, 39.73], [4.95, 1.59, 38.49], [4.08, 3.18, 36.27], [4.95, 1.61, 34.03], [3.16, 1.64, 32.76], [4.01, 3.27, 31.54], [2.28, 15.91, 43.16], [1.4, 1.59, 40.96], [0.52, 15.91, 39.73], [2.3, 15.9, 38.49], [1.43, 1.59, 36.27], [2.32, 15.91, 34.03], [0.64, 15.91, 32.86], [1.35, 1.59, 31.5], [4.93, 4.77, 43.16], [4.05, 6.36, 40.96], [3.17, 4.77, 39.73], [4.95, 4.77, 38.49], [4.08, 6.36, 36.27], [4.9, 4.77, 34.03], [3.12, 4.8, 32.8], [4.0, 6.4, 31.56], [2.28, 3.18, 43.16], [1.4, 4.77, 40.96], [0.52, 3.18, 39.73], [2.3, 3.18, 38.49], [1.43, 4.77, 36.27], [2.28, 3.18, 34.02], [0.45, 3.16, 32.83], [1.34, 4.7, 31.55], [4.93, 7.95, 43.16], [4.05, 9.54, 40.96], [3.17, 7.95, 39.73], [4.95, 7.95, 38.49], [4.08, 9.54, 36.27], [4.91, 7.95, 34.04], [3.17, 7.95, 32.84], [4.0, 9.51, 31.56], [2.28, 6.36, 43.16], [1.4, 7.95, 40.96], [0.52, 6.36, 39.73], [2.3, 6.36, 38.49], [1.43, 7.95, 36.27], [2.25, 6.35, 34.06], [0.49, 6.3, 32.82], [1.35, 7.95, 31.72], [4.93, 11.14, 43.16], [4.05, 12.72, 40.96], [3.17, 11.13, 39.73], [4.95, 11.13, 38.49], [4.08, 12.73, 36.27], [4.9, 11.14, 34.03], [3.12, 11.11, 32.8], [4.01, 12.64, 31.54], [2.28, 9.54, 43.16], [1.4, 11.13, 40.96], [0.52, 9.54, 39.73], [2.3, 9.54, 38.49], [1.43, 11.13, 36.27], [2.26, 9.55, 34.06], [0.49, 9.61, 32.82], [1.34, 11.2, 31.55], [2.28, 12.73, 43.16], [1.4, 14.31, 40.96], [0.52, 12.72, 39.73], [2.3, 12.72, 38.49], [1.43, 14.32, 36.27], [2.28, 12.72, 34.02], [0.45, 12.75, 32.83], [1.35, 14.32, 31.5]], "largest_force_eV_per_A": 0.073}, "notes_on_the_results": {"warnings": ["Alone, the slab of WO₃ carries a field, by which its bare levels were moved 0.13 eV.", "WO₃'s bare levels, and so the dipole, are those of its partly filled plane, and may be far from a real surface's. So may the line-up, where the crystals hardly bond.", "The Fermi level has reached r²SCAN's own conduction band, whose carriers hold it back, so the barriers are less sure. The edges are read just behind the relaxed atoms.", "A negative barrier's size isn't reliable, since the edges were corrected after the charge had settled, and the k-mesh misses the band's extremum. It means that there is little or no barrier, and that the other is about the gap.", "The joined cell has rearranged, moving an atom of O in WO₃ by 1.3 Å, and another search could end elsewhere."]}, "run_times": ["structure search with the learned potential PET-MAD and D3 (224 atoms): 677 s on 16 vCPUs (AMD EPYC).", "r²SCAN+rVV10 potentials and edges of a bulk crystal in our DFT code (8 atoms): 8 s on 16 vCPUs (Intel Xeon).", "HSE06 band edges of a bulk crystal in our DFT code (8 atoms): 5 s on 16 vCPUs (AMD EPYC).", "r²SCAN+rVV10 relaxation of a slab in our DFT code, 5 runs (80 to 224 atoms): 119 to 2,254 s each on 16 vCPUs (Intel Xeon).", "r²SCAN+rVV10 single point of a slab in our DFT code, 2 runs (224 atoms): 285 to 292 s each on 60 vCPUs (AMD EPYC, Intel Xeon).", "r²SCAN+rVV10 single point of a slab in our DFT code, 3 runs (80 to 144 atoms): 33 to 139 s each on 16 vCPUs (AMD EPYC, Intel Xeon)."]}